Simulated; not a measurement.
{"reaction": "WCl5 + Si(OH)3(Si(OH)3) → W(Si(OH)3)Cl4 + SiCl(OH)3", "site": "Si(OH)3(Si(OH)3) stands for an oxygen vacancy, which is an Si–Si bond. The surface is silica.", "what": "Exchange. It breaks W–Cl and Si–Si, and makes W–Si and Si–Cl.", "about": "In area-selective deposition, unwanted growth often starts at a few sites or flaws of the surface that should stay bare. This is one first reaction at such a site, of a precursor, a fragment of one, an inhibitor, a co-reactant or a by-product. The second reactant is a small molecule that stands for one site of a surface, and its other groups only cap the bonds that would go on into the solid. It's free in the gas, so it lacks the solid's stiffness, crowding and neighbouring sites, and a cap that bends round and binds can set a value or a trend. Each molecule is taken as a monomer, though some dimerise, as many of Al's do. The entropies and rates are those of two free molecules, so they don't give a chance of sticking to a surface. The reaction was listed by rule, so the same pair may react faster in another way, and its molecules may never have been made. A complex may be held by a cap, and needn't be the lowest. Formulas show which atoms were joined at the start, and no multiple bonds.", "method": {"program": "PySCF 2.15.1, in Gaussian basis sets with density fitting. Elements beyond Kr have scalar-relativistic core potentials, and lighter ones no relativity.", "search": "The learned potential OrbMol-v2 searched each molecule's shapes, conformers and spins. It sought the path from random guesses with the bonds half made, and by drawing the free molecules together, and followed each saddle down on both sides. Isomers of one complex are taken to interconvert freely.", "structures": "The lowest few forms of each molecule and the lowest path's saddles were relaxed in ωB97X-D3(BJ), in def2-TZVP with def2-SVP on C and H. So were that path's intermediates, and the reactants' complex and the deepest one where the potential binds them by over 34 kJ/mol, in one whole spin. That functional also gave the harmonic vibrations (by finite differences), the dipoles, the Mayer bond orders and the Hirshfeld charges, whose free atoms are spherical, spin-restricted Hartree–Fock ones. A structure that is marked as repeated is ωB97X-V's instead, as are its vibrations.", "energies": "Single points on those structures in def2-TZVPD, with no counterpoise correction. ωB97M-V is the main method, and each molecule has the spin that is lowest in it. Open shells are unrestricted, and so is a singlet saddle, pair's complex or molecule with a partly filled d shell, where ωB97X-D3(BJ) finds that lower. Those states were tested for stability only in that functional, from which the others start. The d⁰ molecules of Cr, Ru and Os were tested too, unless a doubt says otherwise, but are taken as open shells only where all four functionals prefer that by 8 kJ/mol or more, since exact exchange favours it. Other singlet molecules are restricted and untested. r²SCAN has no exact exchange, and usually puts barriers too low. Spin–orbit coupling is left out, but for the levels of free O, OH and halogen atoms, which are from separate first-order PBE0 runs in our DFT code.", "thermal_terms": "Ideal gases at 1 bar, of rigid rotors with unscaled harmonic vibrations, each in one conformer. The entropy of modes under about 100 cm⁻¹ is damped by Grimme's formula. All the methods share these terms."}, "known_errors": ["Against measurements on small molecules, ωB97M-V missed three of our five marks. Its reaction enthalpies are off by 7 kJ/mol on average (8%) in 27 cases with no transition metal, which passed, and by 20 (24%) in 14 with one, which missed. Its 16 rates of abstraction are off threefold on average, which passed. Its 12 other rates are off twentyfold, and their changes between like cases by 106%, which missed. The worst are its only two of transition metals: Ti(NMe2)4 with NH3 is ten million times too slow, for no known reason, and Fe(CO)4 with H2, which changes spin, 20,000 times too fast. Its 20 activation energies are off by 7 kJ/mol (42%), which missed. In that order CCSD(T), which lacks that Ti case, is off by 6%, 16%, elevenfold, eightfold and 21%. Four more cases have no calculated rate. Nearly all the rates are of silanes and germanes, and none is of Mo, W, Ru, Rh or Ir, nor of an exchange between centres, a silylation, an addition to an oxo or a transfer of O.", "In 47 random cases with a rate, most of them small, a separate search from other random starts gave one over ten times higher in 1 (2%), by 300,000 times, and over ten times lower in 2.", "DFT refines only the potential's lowest saddle for a stage, unless that fails. ", "No site's model was checked against a measurement on a surface. So a small difference between two sites may be chance."], "molecules": {"WCl5": {"spin": "doublet", "reacting_bonds": ["W–Cl 2.30 Å, order 1.10"], "charges_e": ["W +0.51"], "dipole_D": 0.77, "symmetry_number": 6}, "Si(OH)3(Si(OH)3)": {"spin": "singlet", "reacting_bonds": ["Si–Si 2.32 Å, order 0.88"], "charges_e": ["Si +0.42"], "dipole_D": 0.12, "symmetry_number": 2}, "W(Si(OH)3)Cl4": {"spin": "doublet", "reacting_bonds": ["W–Si 2.46 Å, order 0.91"], "charges_e": ["W +0.37"], "dipole_D": 2.26, "symmetry_number": 1}, "SiCl(OH)3": {"spin": "singlet", "reacting_bonds": ["Si–Cl 2.06 Å, order 1.13"], "charges_e": ["Si +0.52"], "dipole_D": 0.68, "symmetry_number": 3}}, "reaction_enthalpy_at_298_K_kJ_mol": {"ωB97M-V": -80.7, "PW6B95-D3(BJ)": -69.4, "PBE0-D3(BJ)": -63.0, "r²SCAN-D4": -59.7, "range": "21.0 kJ/mol, 31% of their mean size", "signs": "agree"}, "of_which_zero_point_kJ_mol": 2.7, "reaction_entropy_at_298_K_J_mol_K": -0.5, "ωB97M-V_reaction_free_energy_at_1_bar_kJ_mol": {"100 °C": -81.0, "200 °C": -81.5, "300 °C": -82.2, "400 °C": -82.9}, "paths": [{"whole_spin": "doublet", "tries": 608, "path": "The lowest found, which DFT didn't confirm whole, so it has no rate. A lower one may exist.", "stages": [{"no_saddle_in_DFT": "The potential has one between the reactants' complex and the products' complex. DFT converged one from it, but its descents didn't reach those minima.", "electronic_energy_of_the_potentials_saddle_over_the_free_reactants_kJ_mol": {"ωB97M-V": 45.6, "PW6B95-D3(BJ)": 33.9, "PBE0-D3(BJ)": 43.0, "r²SCAN-D4": 33.5, "range": "12.1 kJ/mol, 31% of their mean size", "signs": "agree"}}], "lowest_complexes_found": [{"what": "the reactants' complex", "enthalpy_over_the_free_reactants_at_298_K_kJ_mol": {"ωB97M-V": -94.3, "PW6B95-D3(BJ)": -93.4, "PBE0-D3(BJ)": -90.4, "r²SCAN-D4": -90.3, "range": "4.0 kJ/mol, 4% of their mean size", "signs": "agree"}, "entropy_at_298_K_J_mol_K": -182.1, "parting": ["W–Cl 2.37 Å, order 0.89", "Si–Si 2.32 Å, order 0.87"], "forming": ["W–Si 3.52 Å, order 0.00", "Si–Cl 3.40 Å, order 0.03"], "other_bonds_between_the_two": ["W–O 2.14 Å, order 0.44"], "charge_on_the_first_reactants_atoms_e": -0.12, "spin_on_them": 0.98}]}], "doubts": ["An open 5d shell has strong spin–orbit coupling, which is left out, and can move these energies by tens of kJ/mol.", "Some of these results are doubtful; see the notes after them."], "notes_on_the_results": {"doubts": ["In the product the new group has bent back and binds the metal again (W–O 2.35 Å, order 0.27), which lowers its enthalpy and entropy. A surface may not allow that, unless it's by a neighbouring group of the site itself."]}, "run_times": ["search over shapes, conformers and spins, with the learned potential OrbMol-v2, 4 runs (6 to 14 atoms): 28 to 56 s each on 4 vCPUs (AMD EPYC).", "ωB97X-D3(BJ) relaxations and vibrations, and single points in four functionals, in PySCF, 2 runs (6 to 12 atoms): 1,793 to 4,936 s each on 16 vCPUs (AMD EPYC).", "ωB97X-D3(BJ) relaxations and vibrations, and single points in four functionals, in PySCF, 2 runs (8 to 14 atoms): 154 to 511 s each on 8 vCPUs (AMD EPYC).", "search for a reaction's path, with the learned potential OrbMol-v2, 2 runs (20 atoms): 2,629 to 3,275 s each on 16 vCPUs (AMD EPYC).", "ωB97X-D3(BJ) saddle search and vibrations, and single points in four functionals, in PySCF (20 atoms): 39,854 s on 32 vCPUs (AMD EPYC).", "a repeat in ωB97X-V in PySCF, with no result as it passed its time limit: 60,004 s on 32 vCPUs (AMD EPYC).", "a repeat in ωB97X-V in PySCF, with no result as it passed its time limit: 60,004 s on 60 vCPUs (Intel Xeon).", "ωB97X-D3(BJ) relaxation of a complex, its vibrations, and single points in four functionals, in PySCF, 2 runs (20 atoms): 8,452 to 11,470 s each on 32 vCPUs (AMD EPYC).", "ωB97X-V relaxation of a complex, its vibrations, and single points in four functionals, in PySCF (20 atoms): 12,528 s on 32 vCPUs (AMD EPYC)."]}